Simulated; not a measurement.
{"material": "amorphous Si₆₀Al₄₀ oxide", "family": "silicate, aluminate and oxynitride glasses", "design": {"Al": 40, "Mg": 0, "Sr": 0, "La": 0, "Y": 0, "Sc": 0, "Ta": 0, "Ti": 0, "nitrogen": 0}, "nominal_atomic_percent": {"Si": 21.43, "Al": 14.29, "O": 64.29}, "method": "One small cell of this glass, which a learned potential quenched from the melt. r²SCAN in the DFT code relaxed the atoms without spin, in a cell whose volume the potential had set, and HSE06 was run on the result. A gap lies between a cell's highest filled and lowest empty levels at Γ, so tail and defect states count. The formation energy is from the elements' crystals and O₂ and N₂ molecules, with no correction. The quench is many orders of magnitude faster than any real melt's, and the glass has no hydrogen or pores, so a deposited film may be denser or lighter. This composition may crystallise or unmix when it is really melted.", "check_against_measurements": "None of these values has been checked against measurements.", "atoms_in_the_cell": {"Al": 12, "O": 54, "Si": 18}, "shows_crystalline_order": false, "formation_energy_ev_per_atom": -2.956, "r2scan_gap_ev": 4.549, "hse06_gap_ev": 5.628, "relaxation": {"converged": true, "steps": 8, "energy_change_ev": -0.184, "largest_force_left_ev_per_angstrom": 0.039}, "structure_from_the_learned_potential": {"cubic_cell_side_angstrom": 10.566, "positions_angstrom": {"Al": [[1.968, 4.06, 4.696], [0.809, 0.815, 7.528], [8.257, 9.012, 1.53], [6.259, 9.092, 7.62], [6.627, 0.621, 9.864], [0.193, 7.832, 3.169], [9.841, 10.49, 3.675], [3.988, 1.443, 0.305], [7.86, 8.305, 9.68], [9.356, 2.287, 8.706], [5.954, 5.057, 6.81], [6.373, 1.904, 7.493]], "O": [[5.49, 8.707, 6.172], [0.945, 8.187, 9.517], [0.847, 9.938, 6.602], [1.035, 7.955, 1.648], [9.497, 3.88, 2.268], [6.194, 0.18, 8.136], [0.123, 1.157, 9.198], [4.711, 4.648, 10.02], [9.007, 0.289, 5.128], [9.329, 8.979, 2.928], [9.559, 2.896, 4.743], [3.32, 2.623, 1.463], [9.928, 6.831, 6.879], [9.662, 5.639, 0.471], [9.643, 1.286, 2.654], [0.864, 7.855, 4.929], [9.937, 1.82, 7.057], [2.463, 2.825, 5.739], [3.119, 9.379, 5.242], [0.804, 2.28, 0.857], [0.95, 10.074, 3.911], [5.238, 6.205, 2.846], [8.327, 6.454, 9.083], [4.687, 5.861, 7.703], [7.644, 9.938, 0.078], [4.507, 8.025, 0.996], [4.995, 10.45, 0.013], [3.489, 8.611, 9.126], [0.27, 10.193, 0.652], [2.632, 6.112, 9.363], [6.956, 7.942, 1.802], [4.755, 2.127, 6.911], [3.056, 3.785, 8.155], [1.357, 4.722, 1.472], [3.228, 4.708, 3.723], [5.562, 2.219, 10.257], [3.893, 6.925, 4.961], [6.022, 8.346, 9.329], [9.276, 8.212, 0.265], [9.475, 3.988, 8.966], [6.333, 3.737, 8.111], [7.976, 8.461, 7.813], [5.071, 8.752, 3.523], [10.255, 6.2, 3.056], [7.754, 1.77, 9.056], [2.539, 0.643, 10.372], [1.097, 5.281, 5.576], [2.404, 1.308, 7.77], [7.391, 6.027, 6.664], [5.467, 4.803, 5.17], [7.476, 2.158, 6.211], [1.896, 7.368, 7.221], [7.322, 4.406, 10.476], [1.171, 2.996, 3.311]], "Si": [[1.85, 3.194, 1.725], [4.482, 5.594, 4.177], [2.262, 7.577, 8.795], [4.683, 8.861, 10.199], [8.444, 6.881, 7.448], [4.432, 8.451, 5.005], [0.328, 8.588, 0.371], [1.524, 9.417, 5.26], [3.754, 5.107, 8.763], [0.827, 6.711, 6.188], [5.456, 7.714, 2.31], [8.721, 5.032, 9.904], [8.926, 1.76, 5.738], [10.377, 5.188, 1.834], [10.033, 2.721, 3.215], [6.026, 3.753, 9.746], [0.989, 0.914, 0.022], [3.225, 2.504, 7.106]]}}, "structure_relaxed_by_dft": {"cubic_cell_side_angstrom": 10.566, "positions_angstrom": {"Al": [[1.955, 3.989, 4.767], [0.928, 0.904, 7.513], [8.191, 8.96, 1.515], [6.239, 9.127, 7.578], [6.63, 0.637, 9.841], [0.208, 7.966, 3.178], [9.772, 10.492, 3.681], [3.977, 1.449, 0.303], [7.793, 8.288, 9.683], [9.386, 2.309, 8.712], [5.949, 5.063, 6.792], [6.357, 1.944, 7.434]], "O": [[5.494, 8.74, 6.117], [0.917, 8.179, 9.505], [0.932, 10.061, 6.516], [1.011, 8.011, 1.623], [9.523, 3.932, 2.336], [6.2, 0.221, 8.106], [0.212, 1.232, 9.192], [4.737, 4.68, 10.035], [9.026, 0.313, 5.167], [9.207, 9.012, 2.922], [9.633, 2.897, 4.767], [3.341, 2.682, 1.423], [9.928, 6.809, 6.937], [9.651, 5.645, 0.502], [9.642, 1.305, 2.676], [0.871, 7.807, 4.99], [10.001, 1.856, 7.07], [2.318, 2.715, 5.836], [3.13, 9.359, 5.107], [0.811, 2.311, 0.889], [0.845, 9.843, 3.824], [5.178, 6.124, 2.789], [8.281, 6.448, 9.106], [4.7, 5.88, 7.695], [7.59, 9.926, 0.1], [4.466, 8.004, 0.958], [4.979, 10.459, 0.001], [3.442, 8.637, 9.126], [0.182, 10.221, 0.594], [2.649, 6.111, 9.383], [6.925, 7.815, 1.656], [4.77, 2.148, 6.785], [3.133, 3.778, 8.153], [1.357, 4.758, 1.506], [3.213, 4.637, 3.793], [5.554, 2.214, 10.234], [3.937, 6.896, 4.936], [5.972, 8.379, 9.281], [9.242, 8.204, 0.243], [9.481, 4.015, 8.977], [6.302, 3.729, 8.118], [7.957, 8.455, 7.821], [5.14, 8.675, 3.463], [10.271, 6.307, 3.058], [7.814, 1.753, 9.108], [2.526, 0.592, 10.5], [1.113, 5.236, 5.652], [2.544, 1.268, 7.9], [7.386, 6.042, 6.66], [5.48, 4.77, 5.159], [7.545, 2.225, 6.242], [1.901, 7.352, 7.245], [7.326, 4.38, 10.496], [1.195, 2.988, 3.318]], "Si": [[1.872, 3.236, 1.74], [4.483, 5.539, 4.169], [2.249, 7.565, 8.817], [4.646, 8.875, 10.185], [8.427, 6.872, 7.471], [4.457, 8.422, 4.938], [0.285, 8.614, 0.354], [1.537, 9.369, 5.228], [3.786, 5.122, 8.769], [0.825, 6.667, 6.23], [5.429, 7.62, 2.239], [8.714, 5.029, 9.936], [8.979, 1.794, 5.768], [10.386, 5.244, 1.883], [10.061, 2.733, 3.227], [6.025, 3.759, 9.752], [0.987, 0.942, 0.052], [3.255, 2.479, 7.127]]}}, "run_times": ["a learned potential's quench at 7 K/ps in LAMMPS, 4 melts to a run, 4 runs (398 to 403 atoms): 3,095 to 5,134 s each on 4 vCPUs (AMD EPYC).", "a learned potential's quench of 6 small cells in LAMMPS (81 atoms): 292 s on 4 vCPUs (AMD EPYC).", "r²SCAN relaxation, 6 runs (81 to 84 atoms): 27 to 117 s each on 16 vCPUs (Intel Xeon).", "r²SCAN single point, 6 runs (81 to 84 atoms): 7 to 15 s each on 16 vCPUs (AMD EPYC, Intel Xeon).", "HSE06 single point, 6 runs (81 to 84 atoms): 15 to 70 s each on 16 vCPUs (AMD EPYC, Intel Xeon)."]}